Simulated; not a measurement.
{"material": "F-43m CdS(110) on P2₁2₁2₁ BaSiO₃(001)", "family": "junctions of semiconductors and insulators", "design": {"substrate": "BaSiO3", "film": "CdS F-43m", "fit": 1}, "method": "One abrupt interface between two stoichiometric slabs in vacuum, at 0 K, with the film strained to the substrate. Indices are on the axes of each space group's standard setting. Each crystal was relaxed beforehand in r²SCAN+rVV10 in VASP. The learned potential PET-MAD ranked its faces and endings, and with D3 chose the arrangement, and but for magnetic metals and some other magnets set the film's thinning and inner displacements and each slab's far face, which DFT holds as they are. r²SCAN+rVV10 in our DFT code (PAW, 480 eV, dipole correction) relaxed up to 6 Å on each side of the interface, and the same atoms of each slab alone, for up to three pairs of endings. The values are those of the pair with the highest work of separation less the cost of its two cuts, which is the potential's less what the bare slabs gain in DFT. Band edges are those of the unstrained bulk crystals in HSE06, plus any spin–orbit shift from r²SCAN in VASP, lined up by the atoms' potentials in each slab's middle, and followed to the interface along any field there.", "check_against_measurements": {"summary": "The valence offsets were compared with published measurements on 103 pairs, whatever face was measured, and the conduction offsets on 40, many of them derived from measured gaps. They were 0.91 and 0.93 eV off (root mean square). Half of the valence offsets were within 0.38 eV, but 19 missed by over 1 eV, and the worst by 3.9 eV. Sorted afterwards, those with a face that is said to be made neutral by a partly filled plane, or with a warning of a field, did no better than predicting no change, and those with a gap of over 6 eV were about 1.2 eV off. The work and the dipole are unchecked. About a fifth of the library was added after this comparison: most of its magnets, ordered alloys and semimetals, every crystal of over 24 atoms, and those with Pr, Nd or a noble gas.", "properties": {"valence offset": {"bar": "missed, with a mean error in a change of 0.92 eV, against a bar of 0.35 and 1.76 for predicting no change", "least_change_taken_as_resolved": "0.95 eV"}, "conduction offset": {"bar": "missed, with a mean error in a change of 0.70 eV, against a bar of 0.35 and 1.42 for predicting no change", "least_change_taken_as_resolved": "0.95 eV"}}}, "known_limit": "Our DFT code often warns that a k-mesh, which is shifted off Γ, lacks the crystal's symmetry. For 107 bulk crystals with that warning, the HSE06 gaps were within 0.1 eV of VASP's. Its effect on the slabs is untested.", "warnings": ["Nothing tests how far the two crystals would react in time, or whether this interface could be grown. Other faces, endings or oxygen contents can give very different values."], "substrate": {"formula": "BaSiO3", "space_group": "P2_12_12_1", "lattice_lengths_A": [4.569, 5.577, 12.419], "face": "(001)", "cells_in_the_ending": 1, "outer_planes_before_relaxing": "O, Ba at 0.3 Å, SiO at 1.0 Å, O at 1.5 Å", "on_the_relaxed_bare_face": "each element's outermost atom lies at a depth of 0.0 Å for O, 0.3 Å for Ba and 1.1 Å for Si", "hse06_gap_eV": 6.46, "r2scan_rvv10_gap_without_spin_orbit_coupling_eV": 5.34, "spin_orbit_coupling_included": true, "bare_ionisation_energy_eV": 6.37, "bare_electron_affinity_eV": -0.09}, "film": {"formula": "CdS", "space_group": "F-43m", "lattice_lengths_A": [5.862, 5.862, 5.862], "face": "(110)", "cells_in_the_ending": 1, "outer_planes_before_relaxing": "CdS, CdS at 2.1 Å", "on_the_relaxed_bare_face": "each element's outermost atom lies at a depth of 0.0 Å for S and 0.6 Å for Cd", "note": "The lattice lengths are the unstrained crystal's, and the bare levels the strained film's.", "hse06_gap_eV": 2.11, "r2scan_rvv10_gap_without_spin_orbit_coupling_eV": 1.5, "spin_orbit_coupling_included": true, "bare_ionisation_energy_eV": 6.65, "bare_electron_affinity_eV": 4.54}, "fit": "4 cells of CdS(110) on 4 of BaSiO₃(001), with [1-1-2] along [110], in 101.9 Å² and 208 atoms; the film is strained by +5.0% and −0.1% in the plane and −2.1% along its normal", "values": {"valence_offset_eV": 1.5, "conduction_offset_eV": -2.85, "work_of_separation_J_per_m2": 0.49, "shortest_distance_across_A": 2.21, "interface_dipole_eV": 1.79, "alignment": "straddling (type I), with the lower conduction edge in CdS and the higher valence edge in CdS"}, "standard_errors": {}, "definitions": {"valence_offset_eV": "The film's valence edge less the substrate's.", "conduction_offset_eV": "The film's conduction edge less the substrate's.", "work_of_separation_J_per_m2": "The energy to part the interface into two relaxed slabs, with the film still strained.", "shortest_distance_across_A": "The shortest distance between an atom of the substrate and one of the film.", "interface_dipole_eV": "How far joining raises the film's levels against the substrate's, from where a common vacuum level puts them."}, "search": ["the learned potential PET-MAD, with D3's dispersion, relaxed 32 placings, and has a work of separation of 0.51 J/m² for this one", "BaSiO₃ ends, before relaxing and in one cell of its face, in O, Ba at 0.3 Å, SiO at 1.0 Å, O at 1.5 Å", "CdS ends, before relaxing and in one cell of its face, in CdS, CdS at 2.1 Å"], "other_endings": [], "bonding": "shortest distance across 2.21 Å (Cd–O, the film's atom first); contacts within 1.17 times their covalent radii and 0.7 Å of both atoms' shortest: Cd–O 2.9 per nm² at 2.21–2.33 Å, S–Ba 3.9 per nm² at 3.18–3.45 Å, Cd–Ba 1.0 per nm² at 3.71 Å", "structure": {"cell_A": [[4.569, 5.577, 0.0], [-9.139, 11.153, 0.0], [0.0, 0.0, 53.76]], "symbols": "O Ba O Si O O Si O Ba O O Ba O Si O O Si O Ba O O Ba O Si O O Si O Ba O O Ba O Si O O Si O Ba O O Ba O Si O O Si O Ba O O Ba O Si O O Si O Ba O O Ba O Si O O Si O Ba O O Ba O Si O O Si O Ba O O Ba O Si O O Si O Ba O O Ba O Si O O Si O Ba O O Ba O Si O O Si O Ba O O Ba O Si O O Si O Ba O Cd S Cd S Cd S Cd S Cd S Cd S Cd S Cd S Cd S Cd S Cd S Cd S Cd S Cd S Cd S Cd S Cd S Cd S Cd S Cd S Cd S Cd S Cd S Cd S Cd S Cd S Cd S Cd S Cd S Cd S Cd S Cd S Cd S Cd S Cd S Cd S Cd S Cd S Cd S Cd S Cd S Cd S Cd S Cd S", "substrate_atoms": 120, "positions_from_the_learned_potential_A": [[-1.1, 7.85, 7.35], [-3.31, 9.37, 7.64], [-1.1, 10.73, 8.14], [-0.8, 6.7, 8.41], [-3.73, 6.75, 8.79], [-1.44, 7.09, 9.92], [-3.07, 7.23, 10.24], [-3.36, 8.8, 10.43], [-1.02, 10.11, 11.09], [-3.41, 6.24, 11.44], [-1.16, 9.01, 13.47], [-3.52, 7.33, 13.8], [-1.17, 6.02, 14.39], [-1.47, 10.05, 14.65], [-3.09, 9.93, 15.02], [-0.81, 9.58, 16.11], [-3.76, 9.47, 16.48], [-3.46, 7.92, 16.74], [-1.23, 6.61, 17.33], [-3.44, 10.51, 17.65], [-0.96, 7.63, 19.74], [-3.33, 9.37, 20.01], [-1.08, 10.66, 20.59], [-0.79, 6.59, 20.94], [-3.73, 6.84, 21.07], [-1.52, 7.11, 22.34], [-3.17, 7.18, 22.62], [-3.46, 8.74, 22.88], [-1.07, 9.98, 23.46], [-3.57, 5.98, 23.57], [-5.67, 7.85, 7.35], [-3.31, 14.95, 7.64], [-5.67, 10.73, 8.14], [-5.37, 6.7, 8.41], [-3.73, 12.33, 8.79], [-1.44, 12.67, 9.92], [-3.07, 12.81, 10.24], [-3.36, 14.38, 10.43], [-5.59, 10.11, 11.09], [-3.41, 11.82, 11.44], [-5.73, 9.01, 13.47], [-3.52, 12.91, 13.8], [-1.17, 11.6, 14.39], [-6.04, 10.05, 14.65], [-7.66, 9.93, 15.02], [-5.38, 9.58, 16.11], [-3.76, 15.05, 16.48], [-3.46, 13.49, 16.74], [-1.23, 12.19, 17.33], [-8.01, 10.51, 17.65], [-5.76, 7.68, 19.66], [-3.28, 15.01, 20.0], [-5.59, 10.71, 20.72], [-5.36, 6.65, 20.82], [-3.72, 12.43, 21.24], [-1.42, 12.65, 22.3], [-3.0, 13.0, 22.64], [-3.16, 14.59, 22.7], [-5.46, 10.22, 23.65], [-3.44, 12.16, 23.92], [-5.67, 13.42, 7.35], [1.26, 3.79, 7.64], [3.47, 5.15, 8.14], [-5.37, 12.28, 8.41], [0.84, 1.17, 8.79], [-6.01, 12.67, 9.92], [-7.64, 12.81, 10.24], [1.21, 3.23, 10.43], [3.54, 4.53, 11.09], [-7.98, 11.82, 11.44], [-5.73, 14.58, 13.47], [1.05, 1.76, 13.8], [-5.74, 11.6, 14.39], [3.1, 4.47, 14.65], [1.48, 4.36, 15.02], [-5.38, 15.16, 16.11], [0.81, 3.89, 16.48], [1.11, 2.34, 16.74], [-5.8, 12.19, 17.33], [1.13, 4.94, 17.65], [-5.7, 13.25, 19.68], [1.23, 3.79, 20.05], [3.47, 5.05, 20.71], [-5.33, 12.28, 20.89], [0.81, 1.13, 21.32], [-6.0, 12.8, 22.32], [-7.63, 12.87, 22.72], [1.17, 3.26, 22.85], [-5.53, 15.56, 23.49], [-7.81, 11.85, 23.94], [-1.1, 2.27, 7.35], [1.26, 9.37, 7.64], [-1.1, 5.15, 8.14], [-0.8, 1.13, 8.41], [0.84, 6.75, 8.79], [3.13, 7.09, 9.92], [1.5, 7.23, 10.24], [1.21, 8.8, 10.43], [-1.02, 4.53, 11.09], [1.16, 6.24, 11.44], [-1.16, 3.43, 13.47], [1.05, 7.33, 13.8], [3.4, 6.02, 14.39], [-1.47, 4.47, 14.65], [-3.09, 4.36, 15.02], [-0.81, 4.01, 16.11], [0.81, 9.47, 16.48], [1.11, 7.92, 16.74], [3.34, 6.61, 17.33], [-3.44, 4.94, 17.65], [-1.15, 2.04, 19.78], [1.22, 9.31, 20.01], [-1.17, 5.05, 20.65], [-0.82, 1.03, 20.97], [0.8, 6.55, 21.43], [3.09, 7.03, 22.44], [1.47, 7.06, 22.88], [1.11, 8.6, 23.08], [-1.25, 4.43, 23.49], [1.28, 6.0, 24.06], [-2.32, 13.33, 45.82], [-2.76, 10.95, 46.41], [-4.2, 10.61, 44.38], [-6.11, 12.35, 44.25], [-1.92, 13.41, 42.21], [-2.69, 10.96, 42.29], [-4.16, 10.63, 40.24], [-6.08, 12.36, 40.24], [-1.88, 13.42, 38.21], [-2.65, 10.97, 38.21], [-4.16, 10.63, 36.18], [-6.08, 12.36, 36.18], [-1.88, 13.42, 34.15], [-2.65, 10.97, 34.15], [-4.16, 10.63, 32.12], [-6.08, 12.36, 32.12], [-1.87, 13.33, 30.06], [-2.76, 10.9, 30.05], [-4.44, 10.35, 28.15], [-6.13, 12.31, 27.96], [-2.76, 12.88, 26.05], [-2.81, 10.41, 26.21], [-1.18, 9.14, 45.82], [-1.62, 6.77, 46.41], [-3.06, 6.43, 44.38], [-4.96, 8.17, 44.25], [-0.78, 9.23, 42.21], [-1.54, 6.77, 42.29], [-3.02, 6.45, 40.24], [-4.94, 8.18, 40.24], [-0.74, 9.23, 38.21], [-1.51, 6.78, 38.21], [-3.02, 6.45, 36.18], [-4.94, 8.18, 36.18], [-0.74, 9.23, 34.15], [-1.51, 6.78, 34.15], [-3.02, 6.45, 32.12], [-4.94, 8.18, 32.12], [-0.84, 9.22, 30.24], [-1.58, 6.79, 30.02], [-3.14, 6.48, 27.89], [-5.24, 7.95, 27.83], [-0.99, 8.94, 27.0], [-1.51, 6.8, 25.97], [-0.03, 4.96, 45.82], [-0.48, 2.59, 46.41], [2.65, 7.82, 44.38], [0.75, 9.56, 44.25], [0.37, 5.04, 42.21], [-0.4, 2.59, 42.29], [2.69, 7.84, 40.24], [0.77, 9.57, 40.24], [0.4, 5.05, 38.21], [-0.37, 2.6, 38.21], [2.69, 7.84, 36.18], [0.77, 9.57, 36.18], [0.4, 5.05, 34.15], [-0.37, 2.6, 34.15], [2.69, 7.84, 32.12], [0.77, 9.57, 32.12], [0.43, 5.16, 30.05], [-0.25, 2.68, 30.2], [-1.65, 2.44, 28.1], [0.91, 9.6, 28.34], [0.63, 5.49, 26.19], [-0.25, 3.0, 26.12], [-8.03, 11.93, 45.82], [-3.91, 15.14, 46.41], [-5.35, 14.79, 44.38], [1.89, 5.38, 44.25], [-7.63, 12.01, 42.21], [-3.83, 15.14, 42.29], [-5.31, 14.81, 40.24], [1.92, 5.39, 40.24], [-7.59, 12.02, 38.21], [-3.8, 15.15, 38.21], [-5.31, 14.81, 36.18], [1.92, 5.39, 36.18], [-7.59, 12.02, 34.15], [-3.8, 15.15, 34.15], [-5.31, 14.81, 32.12], [1.92, 5.39, 32.12], [-7.57, 12.01, 30.08], [-3.75, 15.12, 30.14], [-5.28, 14.76, 28.14], [2.14, 5.56, 28.16], [-7.92, 12.13, 26.13], [-3.84, 15.12, 26.12]], "relaxed_positions_A": [[-1.1, 7.85, 7.35], [-3.31, 9.37, 7.64], [-1.1, 10.73, 8.14], [-0.8, 6.7, 8.41], [-3.73, 6.75, 8.79], [-1.44, 7.09, 9.92], [-3.07, 7.23, 10.24], [-3.36, 8.8, 10.43], [-1.02, 10.11, 11.09], [-3.41, 6.24, 11.44], [-1.16, 9.01, 13.47], [-3.52, 7.33, 13.8], [-1.17, 6.02, 14.39], [-1.47, 10.05, 14.65], [-3.09, 9.93, 15.02], [-0.81, 9.58, 16.11], [-3.76, 9.47, 16.48], [-3.46, 7.92, 16.74], [-1.23, 6.61, 17.33], [-3.44, 10.51, 17.65], [-0.96, 7.64, 19.74], [-3.32, 9.36, 20.0], [-1.09, 10.67, 20.59], [-0.79, 6.59, 20.94], [-3.73, 6.83, 21.07], [-1.51, 7.1, 22.34], [-3.16, 7.18, 22.62], [-3.45, 8.75, 22.86], [-1.07, 9.99, 23.43], [-3.57, 5.99, 23.58], [-5.67, 7.85, 7.35], [-3.31, 14.95, 7.64], [-5.67, 10.73, 8.14], [-5.37, 6.7, 8.41], [-3.73, 12.33, 8.79], [-1.44, 12.67, 9.92], [-3.07, 12.81, 10.24], [-3.36, 14.38, 10.43], [-5.59, 10.11, 11.09], [-3.41, 11.82, 11.44], [-5.73, 9.01, 13.47], [-3.52, 12.91, 13.8], [-1.17, 11.6, 14.39], [-6.04, 10.05, 14.65], [-7.66, 9.93, 15.02], [-5.38, 9.58, 16.11], [-3.76, 15.05, 16.48], [-3.46, 13.49, 16.74], [-1.23, 12.19, 17.33], [-8.01, 10.51, 17.65], [-5.75, 7.7, 19.66], [-3.28, 15.01, 20.0], [-5.59, 10.7, 20.71], [-5.36, 6.66, 20.82], [-3.71, 12.42, 21.25], [-1.41, 12.66, 22.3], [-3.0, 13.0, 22.64], [-3.17, 14.59, 22.7], [-5.45, 10.22, 23.61], [-3.43, 12.17, 23.93], [-5.67, 13.42, 7.35], [1.26, 3.79, 7.64], [3.47, 5.15, 8.14], [-5.37, 12.28, 8.41], [0.84, 1.17, 8.79], [-6.01, 12.67, 9.92], [-7.64, 12.81, 10.24], [1.21, 3.23, 10.43], [3.54, 4.53, 11.09], [-7.98, 11.82, 11.44], [-5.73, 14.58, 13.47], [1.05, 1.76, 13.8], [-5.74, 11.6, 14.39], [3.1, 4.47, 14.65], [1.48, 4.36, 15.02], [-5.38, 15.16, 16.11], [0.81, 3.89, 16.48], [1.11, 2.34, 16.74], [-5.8, 12.19, 17.33], [1.13, 4.94, 17.65], [-5.69, 13.26, 19.68], [1.23, 3.79, 20.04], [3.47, 5.04, 20.71], [-5.33, 12.27, 20.89], [0.82, 1.12, 21.32], [-6.0, 12.8, 22.32], [-7.62, 12.87, 22.71], [1.17, 3.27, 22.85], [-5.54, 15.57, 23.48], [-7.8, 11.85, 23.94], [-1.1, 2.27, 7.35], [1.26, 9.37, 7.64], [-1.1, 5.15, 8.14], [-0.8, 1.13, 8.41], [0.84, 6.75, 8.79], [3.13, 7.09, 9.92], [1.5, 7.23, 10.24], [1.21, 8.8, 10.43], [-1.02, 4.53, 11.09], [1.16, 6.24, 11.44], [-1.16, 3.43, 13.47], [1.05, 7.33, 13.8], [3.4, 6.02, 14.39], [-1.47, 4.47, 14.65], [-3.09, 4.36, 15.02], [-0.81, 4.01, 16.11], [0.81, 9.47, 16.48], [1.11, 7.92, 16.74], [3.34, 6.61, 17.33], [-3.44, 4.94, 17.65], [-1.14, 2.05, 19.78], [1.23, 9.31, 20.0], [-1.16, 5.05, 20.65], [-0.81, 1.02, 20.96], [0.81, 6.55, 21.43], [3.1, 7.03, 22.44], [1.48, 7.07, 22.87], [1.11, 8.61, 23.07], [-1.25, 4.43, 23.47], [1.28, 6.0, 24.06], [-2.32, 13.33, 45.83], [-2.77, 10.95, 46.42], [-4.21, 10.61, 44.39], [-6.11, 12.35, 44.27], [-1.92, 13.41, 42.22], [-2.69, 10.95, 42.3], [-4.17, 10.63, 40.25], [-6.08, 12.36, 40.25], [-1.88, 13.41, 38.22], [-2.65, 10.96, 38.22], [-4.17, 10.63, 36.19], [-6.08, 12.36, 36.19], [-1.88, 13.41, 34.16], [-2.65, 10.96, 34.16], [-4.17, 10.63, 32.13], [-6.08, 12.36, 32.13], [-1.88, 13.32, 30.08], [-2.76, 10.89, 30.06], [-4.44, 10.34, 28.16], [-6.12, 12.31, 27.97], [-2.74, 12.87, 26.04], [-2.81, 10.4, 26.21], [-1.18, 9.14, 45.83], [-1.62, 6.77, 46.42], [-3.06, 6.43, 44.39], [-4.97, 8.16, 44.27], [-0.78, 9.22, 42.22], [-1.55, 6.77, 42.3], [-3.02, 6.44, 40.25], [-4.94, 8.18, 40.25], [-0.74, 9.23, 38.22], [-1.51, 6.78, 38.22], [-3.02, 6.44, 36.19], [-4.94, 8.18, 36.19], [-0.74, 9.23, 34.16], [-1.51, 6.78, 34.16], [-3.02, 6.44, 32.13], [-4.94, 8.18, 32.13], [-0.83, 9.23, 30.24], [-1.58, 6.8, 30.03], [-3.13, 6.48, 27.9], [-5.24, 7.94, 27.84], [-0.98, 8.93, 26.99], [-1.5, 6.78, 25.98], [-0.04, 4.96, 45.83], [-0.48, 2.59, 46.42], [2.65, 7.82, 44.39], [0.74, 9.56, 44.27], [0.36, 5.04, 42.22], [-0.4, 2.59, 42.3], [2.69, 7.84, 40.25], [0.77, 9.57, 40.25], [0.4, 5.05, 38.22], [-0.37, 2.6, 38.22], [2.69, 7.84, 36.19], [0.77, 9.57, 36.19], [0.4, 5.05, 34.16], [-0.37, 2.6, 34.16], [2.69, 7.84, 32.13], [0.77, 9.57, 32.13], [0.43, 5.16, 30.06], [-0.25, 2.68, 30.21], [-1.64, 2.43, 28.1], [0.92, 9.6, 28.33], [0.64, 5.47, 26.17], [-0.24, 2.99, 26.12], [-8.03, 11.93, 45.83], [-3.91, 15.13, 46.42], [-5.35, 14.79, 44.39], [1.89, 5.38, 44.27], [-7.63, 12.01, 42.22], [-3.83, 15.14, 42.3], [-5.31, 14.81, 40.25], [1.91, 5.39, 40.25], [-7.59, 12.02, 38.22], [-3.8, 15.15, 38.22], [-5.31, 14.81, 36.19], [1.91, 5.39, 36.19], [-7.59, 12.02, 34.16], [-3.8, 15.15, 34.16], [-5.31, 14.81, 32.13], [1.91, 5.39, 32.13], [-7.57, 12.01, 30.08], [-3.75, 15.12, 30.15], [-5.28, 14.76, 28.15], [2.14, 5.55, 28.16], [-7.91, 12.11, 26.13], [-3.84, 15.11, 26.13]], "largest_force_eV_per_A": 0.059}, "run_times": ["structure search with the learned potential PET-MAD and D3 (208 atoms): 459 s on 16 vCPUs (AMD EPYC).", "r²SCAN+rVV10 potentials and edges of a bulk crystal in our DFT code, 2 runs (2 to 20 atoms): 13 to 14 s each on 16 vCPUs (AMD EPYC, Intel Xeon).", "HSE06 band edges of a bulk crystal in our DFT code, 2 runs (2 to 20 atoms): 7 to 12 s each on 16 vCPUs (AMD EPYC, Intel Xeon).", "r²SCAN+rVV10 relaxation of a slab in our DFT code, 3 runs (88 to 208 atoms): 123 to 399 s each on 16 vCPUs (Intel Xeon).", "r²SCAN+rVV10 single point of a slab in our DFT code, 3 runs (88 to 208 atoms): 90 to 301 s each on 16 vCPUs (Intel Xeon)."]}